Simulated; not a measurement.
{"formula": "Ca2La3Sb3O14", "space_group": "R-3m", "property": "Bader charges", "method": {"name": "r²SCAN, with Bader's analysis of the density", "program": "our DFT code", "known_error": "In our tests on over 100 crystals, our DFT code's and VASP's mean charges of an element differed by 0.01 e in the median, and by about 0.3 e at most, in perchlorates, where our DFT code's match a calculation with all the electrons."}, "notes": ["A Bader charge is not an oxidation state: in a salt it's usually smaller, and in an alloy it also counts how the atoms share the space.", "Our own script averages the atoms' charges, and gives any maximum of the density on a bond between two like atoms of a non-metal or metalloid to those atoms.", "The values leave out spin–orbit coupling.", "The remaining notes are on the crystal's structure and ground state.", "The gap in r²SCAN is typically 20 to 30% too narrow, by our tests."], "structure": {"cell": {"a": 7.602, "c": 18.312}, "sites": [["Ca", "3a", 0, 0, 0], ["Ca", "3b", 0, 0, 0.5], ["La", "9d", 0.5, 0, 0.5], ["Sb", "9e", 0.5, 0, 0], ["O", "6c", 0, 0, 0.1214], ["O", "18h", 0.1328, 0.8672, 0.6814], ["O", "18h", 0.1532, 0.8468, 0.4393]], "relaxed_in": "r²SCAN", "starting_structure": "a guess, made by putting other elements into another crystal's structure, and relaxing or resizing it with learned potentials"}, "values": {"mean_charges_e": {"Ca": 1.61, "La": 2.18, "Sb": 3.06, "O": -1.35}, "mean_basin_volumes_Å3": {"Ca": 11.7, "La": 18.2, "Sb": 9.2, "O": 14.3}}, "ground_state": {"method": "r²SCAN", "program": "our DFT code", "energy_above_hull_meV_per_atom": 0, "magnetic_order": "none"}, "run_times": {"this_property": ["Our DFT code, r²SCAN single point with Bader charges (22 atoms, 5×5×5 k-mesh): 24 s on 4 vCPUs (AMD EPYC)."]}}